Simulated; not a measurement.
{"property": "nucleation of a metal on a surface: a small cluster, flat against heaped", "metal": "Pt", "atoms": 2, "substrate": "Rh(111)", "series": ["Pt clusters on Rh(111), by the number of atoms", "Clusters of 2 atoms on Rh(111), by the metal", "Clusters of 2 Pt atoms, by the substrate"], "slab": "The slab was cut from the bulk crystal, and its lowest 32 atoms are held. Its cell has 64 atoms.", "method": "Plane-wave PAW DFT, with a dipole correction, a 3×3 k-mesh and 0.15 eV of Gaussian smearing, from which the energies are extrapolated to none. PBEsol (cutoff 420 eV) chose the structures. r²SCAN+rVV10 (570 eV) and RPBE (420 eV) relaxed those again wherever they give a value, with no wider search. Each of these has its own lattice constant. In the DFT code each final energy had a search for lower electronic states with collinear spins, which doesn't try every magnetic order. There is no spin–orbit, zero-point or thermal term, and no vibrations were calculated. The free atom is in each method's lowest state, which needn't be the real atom's.", "search": "The learned potentials PET-MAD-S v1.6.0 and PET-OMat-S v1.0.0 (with D3) relaxed 200 random, grown and altered starts, and any that split or came within 4.3 Å of its periodic image was dropped. PBEsol at 420 eV on a 2×2 k-mesh shifted off Γ began to relax 8 of their low structures, and went on with 4, of which 3 had the full settings. A potential also chose some of the relaxations' steps, but every structure here ends on DFT's own forces (at most 0.06 eV/Å, or 0.08 in the other relaxed methods).", "definitions": "A cluster is heaped if an atom sits on top of others, or stands over 1.2 Å above one and clearly further from the slab, so an upright one counts. Any other is called flat, and can be tilted, puckered or even three-dimensional. Either may be a saddle. One under which a bond of the slab has parted counts apart, as reacted. Reactions, alloying and defects weren't searched for. But for their difference, the energies are of the lower of flat and heaped, and a positive binding is a gain.", "known_errors": "This method missed our own marks against measurements. In r²SCAN+rVV10, dimers' binding on metals had a median error of 47% (0.09 eV; always guessing the measured median gives 34%), too strong in 6 of 14, with the right sign in 10 of 11 changes over 0.1 eV. Lone atoms' binding, nearly all on metals, had a median error of 26% (0.53 eV; always guessing the measured median gives 15%), too strong in 21 of 26, with the right sign in 48 of 62 changes over 0.1 eV. Whether the flat cluster of six is the lower gave the observed wetting in 50 of 59 pairs, and wrongly said 'wets' in 9 and 'does not wet' in 0, while guessing that metals alone are wetted gets 50. No nitride, silica or passivated face was among these. A search of twice the effort from another seed, on 25 random pairs of this sort, ended over 0.1 eV lower for 8 of 129 structures and as much higher for 1 (by at most 1.2 eV, or 11% of that one's binding against free atoms). It found 6 forms that the first hadn't, and missed 3. With a denser mesh (and a metal one layer thicker) or a wider sheet, the binding per atom of 12 clusters of four against free atoms moved by at most 0.09 eV (2%). Heaped less flat moved by at most 0.11 eV (10% of its mean size), but for one case whose new search missed the lowest heap, by 2.0 eV.", "doubts": ["Some of these results are doubtful; see the notes after them."], "energies_eV": {"heaped less flat, for the whole cluster (positive if flat is lower)": {"PBEsol": 2.39, "r²SCAN+rVV10": 2.42, "RPBE": 1.78}, "binding per atom, against lone adatoms": {"PBEsol": 0.23, "r²SCAN+rVV10": 0.21, "RPBE": 0.14}, "binding of the last atom, against a lone adatom": {"PBEsol": 0.46, "r²SCAN+rVV10": 0.42, "RPBE": 0.29}, "energy per atom over the bulk metal": {"PBEsol": 0.96, "r²SCAN+rVV10": 0.95, "RPBE": 0.63}, "binding per atom, against free atoms": {"PBEsol": 5.46, "r²SCAN+rVV10": 5.16, "RPBE": 4.19}}, "agreement_on_the_sign": {"heaped less flat, for the whole cluster (positive if flat is lower)": "all 3 methods agree", "binding per atom, against lone adatoms": "all 3 methods agree"}, "structures_in_PBEsol": {"surface_cell_ang": [[10.69, 0.0], [5.35, 9.26]], "flat": {"shape": "a line", "raised_atoms": 0, "distances_between_neighbours_ang": [2.59], "each_atom's_nearest_in_the_slab_ang": ["Rh 2.52, Rh 2.58, Rh 2.60", "Rh 2.52, Rh 2.58, Rh 2.60"], "heights_over_the_clean_slab's_highest_atom_but_H_ang": [2.04, 2.04], "largest_move_of_a_slab_atom_but_H_ang": 0.06, "bader_charge_e": -0.36, "atoms'_Hirshfeld_moments_muB": [0.0, 0.0], "moment_of_the_cell_muB": 0.0, "work_function_eV": 5.02, "binding_within_the_cluster_lifted_off_and_frozen_eV": 3.58, "binding_of_that_frozen_cluster_to_the_slab_eV": 7.34, "distance_to_its_periodic_image_ang": 8.1, "atoms_from_its_middle_ang": ["Pt -0.65 1.12 0.00", "Pt 0.65 -1.12 0.00"], "nearest_slab_atoms_ang": ["Rh -1.97 0.42 -2.02", "Rh -0.63 -1.92 -2.02", "Rh 0.78 0.45 -2.04", "Rh 2.11 -1.90 -2.00", "Rh -0.59 2.78 -2.00"]}, "heaped": {"shape": "a line", "raised_atoms": 1, "distances_between_neighbours_ang": [2.3], "each_atom's_nearest_in_the_slab_ang": ["Rh 2.49, Rh 2.49, Rh 2.49", "Rh 4.50"], "heights_over_the_clean_slab's_highest_atom_but_H_ang": [1.93, 4.23], "largest_move_of_a_slab_atom_but_H_ang": 0.09, "bader_charge_e": -0.27, "atoms'_Hirshfeld_moments_muB": [0.0, 0.0], "moment_of_the_cell_muB": 0.0, "work_function_eV": 5.43, "binding_within_the_cluster_lifted_off_and_frozen_eV": 4.19, "binding_of_that_frozen_cluster_to_the_slab_eV": 4.34, "distance_to_its_periodic_image_ang": 10.7, "atoms_from_its_middle_ang": ["Pt 0.00 0.00 -1.15", "Pt 0.00 0.00 1.15"], "nearest_slab_atoms_ang": ["Rh 0.00 -1.62 -3.04", "Rh 1.41 0.81 -3.04", "Rh -1.40 0.81 -3.04"]}}, "lone_adatom": {"binding_against_the_free_atom_eV": {"PBEsol": 5.23, "r²SCAN+rVV10": 4.95, "RPBE": 4.05}, "in_PBEsol": {"each_atom's_nearest_in_the_slab_ang": ["Rh 2.53, Rh 2.53, Rh 2.53"], "heights_over_the_clean_slab's_highest_atom_but_H_ang": [2.01], "largest_move_of_a_slab_atom_but_H_ang": 0.04, "bader_charge_e": -0.21, "atoms'_Hirshfeld_moments_muB": [0.0], "moment_of_the_cell_muB": 0.0, "work_function_eV": 5.04}}, "free_atom's_unpaired_electrons": {"PBEsol": 2.0, "r²SCAN+rVV10": 2.0, "RPBE": 2.0}, "bulk_metal_cohesive_energy_eV": {"PBEsol": 6.41, "r²SCAN+rVV10": 6.11, "RPBE": 4.83}, "clean_slab_in_PBEsol": {"work_function_eV": 5.29}, "notes_on_the_results": {"doubts": ["The program questioned the state or energy of the free atom in PBEsol (fractionally_occupied_shell).", "The clean slab is magnetic in r²SCAN+rVV10, which may be an artefact, and the energies there include whatever of that magnetism the metal quenches."]}, "run_times": ["search for a cluster's structures on the learned potential PET-MAD-S v1.6.0, 2 runs (65 to 66 atoms): 151 to 265 s each on 8 vCPUs (AMD EPYC).", "search for a cluster's structures on the learned potential PET-OMat-S v1.0.0, 2 runs (65 to 66 atoms): 65 to 198 s each on 8 vCPUs (AMD EPYC).", "PBEsol points of a first look at a cluster (first steps chosen on PET-MAD-S v1.6.0, corrected to them), in the DFT code, 8 runs (65 to 66 atoms): 49 to 112 s each on 8 vCPUs (AMD EPYC, AMD EPYC 9755, Intel Xeon).", "PBEsol points of a first look at a cluster (first steps chosen on PET-OMat-S v1.0.0, corrected to them), in the DFT code, 3 runs (66 atoms): 47 to 139 s each on 8 vCPUs (AMD EPYC, Intel Xeon).", "PBEsol points that relax a cluster (first steps chosen on PET-OMat-S v1.0.0, corrected to them), in the DFT code (66 atoms): 273 s on 8 vCPUs (AMD EPYC).", "PBEsol points that relax a cluster, with the search for lower states (first steps chosen on PET-MAD-S v1.6.0, corrected to them), in the DFT code, 5 runs (65 to 66 atoms): 266 to 613 s each on 16 vCPUs (AMD EPYC, Intel Xeon).", "r²SCAN+rVV10 points that relax a cluster, with the search for lower states (first steps chosen on PET-MAD-S v1.6.0, corrected to them), in the DFT code, 3 runs (65 to 66 atoms): 675 to 1,262 s each on 16 vCPUs (AMD EPYC, Intel Xeon).", "RPBE points that relax a cluster, with the search for lower states (first steps chosen on PET-MAD-S v1.6.0, corrected to them), in the DFT code, 3 runs (65 to 66 atoms): 269 to 329 s each on 16 vCPUs (AMD EPYC).", "PBEsol single points of a cluster lifted off its slab, with the search for lower states, in the DFT code, 2 runs (2 atoms): 14 to 21 s each on 8 vCPUs (AMD EPYC, Intel Xeon).", "r²SCAN+rVV10 relaxation of a bulk metal in the DFT code, 2 runs (1 atoms): 9 to 10 s each on 8 vCPUs (AMD EPYC).", "r²SCAN+rVV10 relaxation of a clean slab (64 atoms): 2,355 s on 16 vCPUs (Intel Xeon).", "PBEsol relaxation of a bulk metal in the DFT code, 2 runs (1 atoms): 7 to 8 s each on 8 vCPUs (AMD EPYC).", "PBEsol relaxation of a clean slab, 2 runs (64 atoms): 54 to 600 s each on 16 vCPUs (AMD EPYC, Intel Xeon).", "test of whether clusters break a slab's bonds, on the learned potential PET-MAD-S v1.6.0 (68 atoms): 95 s on 4 vCPUs (AMD EPYC).", "test of whether clusters break a slab's bonds, on the learned potential PET-OMat-S v1.0.0 (68 atoms): 60 s on 4 vCPUs (AMD EPYC).", "RPBE relaxation of a bulk metal in the DFT code, 2 runs (1 atoms): 8 s each on 8 vCPUs (AMD EPYC).", "RPBE relaxation of a clean slab, 2 runs (64 atoms): 99 to 563 s each on 16 vCPUs (Intel Xeon).", "PBEsol single point of a clean slab, with the search for lower states, in the DFT code (64 atoms): 215 s on 16 vCPUs (AMD EPYC).", "PBEsol states of a free atom in the DFT code (1 atoms): 16 s on 8 vCPUs (AMD EPYC).", "r²SCAN+rVV10 single point of a clean slab, with the search for lower states, in the DFT code (64 atoms): 615 s on 16 vCPUs (Intel Xeon).", "r²SCAN+rVV10 states of a free atom in the DFT code (1 atoms): 323 s on 8 vCPUs (AMD EPYC).", "RPBE single point of a clean slab, with the search for lower states, in the DFT code (64 atoms): 934 s on 16 vCPUs (Intel Xeon).", "RPBE states of a free atom in the DFT code (1 atoms): 24 s on 8 vCPUs (AMD EPYC)."]}